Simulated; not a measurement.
{"property": "segregation of a dopant, solute or vacancy to a planar fault", "host": "Al", "host_structure": "fcc", "fault": "top of the slip by 1/6[1 1 -2] on (1 1 1)", "guest": "Te on a site of Al", "series": ["Guests on sites of Al at the top of the slip by 1/6[1 1 -2] on (1 1 1) in fcc Al"], "definition": "A segregation energy is that of the cell with the guest at a site, less that with it at the reference, 10.4 Å from the fault's middle. A negative one means that the fault binds the guest. The crystal has slipped by 0.62 of the vector, where its energy is highest, so a negative one lowers the barrier to slip.", "method": "r²SCAN, with plane waves and PAW, in a fixed periodic cell of 120 sites, in which the faults lie 23 Å apart and the guest 9.8 Å from its images. The learned potential PET-MAD, which knows no charge, relaxed 15 starts, with the guest or its neighbours pushed off each site. r²SCAN relaxed every atom, from each ideal site, keeping each start's symmetry, with each atomic plane's centre held sideways. The plane waves faded out smoothly about a cutoff of 300 eV, with Gaussian smearing of 0.2 eV, and energies are taken to zero width. It was relaxed on 4×4×2 k-points, and its energy is on 10×10×3. The DFT code's search for lower electronic states ran on each final structure, on the coarser mesh, and included magnetic ones. PBEsol and RPBE repeated the main sites as single points on r²SCAN's structures, at 300 and 300 eV. The structures were scaled by 1.005 for PBEsol and 1.018 for RPBE, which brings the pure host to that functional's own volume. There is no spin–orbit coupling, and no vibration or temperature. Neighbours are listed out to 3.45 Å, or to 1.22 times the nearest one's distance if that is more.", "known_errors": "These segregation energies haven't been checked against measurements. Wider or longer cells, or denser k-meshes, moved the energies of ten substitutional solutes in nonmagnetic elemental metals by 0.005 eV (5%) on average, and at most by 0.02. Larger cells weren't tried in compounds. A search with three times the starts and no symmetry changed one of 13 cases drawn at random, none of them an interstitial, by over 0.01 eV. That was Ni in TiN, by 0.06, which can leave its site in several directions. A metal's expansion is an estimate, corrected by the finer mesh's stress and a guessed stiffness, and can differ by 0.05 Å from its relaxed structure's.", "segregation_energy_on_the_site_nearest_the_fault's_middle_eV": {"r2SCAN": -0.254, "PBEsol": -0.231, "RPBE": -0.231}, "agreement": "The methods agree on the sign. They span 0.023, or 10% of their mean size.", "sites": [{"height_ang": -1.19, "segregation_energy_eV": {"r2SCAN": -0.254, "PBEsol": -0.231, "RPBE": -0.231}, "r2SCAN": {"without_the_guest": {"neighbours_ang": "2 Al at 2.783, 6 Al at 2.825, 3 Al at 2.832, 1 Al at 3.283"}, "neighbours_ang": "2 Al at 2.904, 3 Al at 2.910, 1 Al at 2.914, 2 Al at 2.936, 2 Al at 2.948, 1 Al at 2.969, 1 Al at 3.337", "move_off_the_site_ang": 0.02, "segregation_on_the_coarser_mesh_eV": -0.182}}, {"height_ang": -3.51, "segregation_energy_eV": {"r2SCAN": -0.04, "PBEsol": -0.037, "RPBE": -0.036}, "r2SCAN": {"without_the_guest": {"neighbours_ang": "9 Al at 2.824, 3 Al at 2.832"}, "neighbours_ang": "4 Al at 2.916, 3 Al at 2.921, 2 Al at 2.926, 2 Al at 2.971, 1 Al at 2.984", "move_off_the_site_ang": 0.03, "segregation_on_the_coarser_mesh_eV": 0.003}}, {"height_ang": -5.82, "segregation_energy_eV": {"r2SCAN": -0.022}, "r2SCAN": {"without_the_guest": {"neighbours_ang": "12 Al at 2.825"}, "neighbours_ang": "6 Al at 2.917, 3 Al at 2.936, 3 Al at 2.953", "move_off_the_site_ang": 0.01, "segregation_on_the_coarser_mesh_eV": -0.003}}, {"height_ang": -8.12, "segregation_energy_eV": {"r2SCAN": 0.0}, "r2SCAN": {"without_the_guest": {"neighbours_ang": "12 Al at 2.826"}, "neighbours_ang": "6 Al at 2.918, 3 Al at 2.934, 3 Al at 2.944", "move_off_the_site_ang": 0.01, "segregation_on_the_coarser_mesh_eV": 0.005}}, {"height_ang": -10.43, "role": "the reference", "stands_at_eV": 0.0, "r2SCAN": {"without_the_guest": {"neighbours_ang": "12 Al at 2.826"}, "neighbours_ang": "4 Al at 2.917, 2 Al at 2.921, 3 Al at 2.936, 3 Al at 2.942", "move_off_the_site_ang": 0.01}}], "change_in_the_fault's_energy_for_each_percent_of_those_sites_mJ_per_m2": {"about": "It's an estimate for dilute guests spread at random, with no segregation. One part sums the energies on the 6 atomic planes of Al nearest the fault, and is uncertain by about 0.7, from the reference alone. The other is from the fault's own stress, as each per cent changes the lattice by +0.293%, taken as alike along all axes.", "r2SCAN": -14.8, "its_parts": {"from_the_sites": -14.7, "from_the_lattice": -0.1}}, "relaxation_volume_at_the_reference_from_the_cell's_pressure_r2SCAN_ang3": 14.1, "clean_fault_r2SCAN": {"energy_mJ_per_m2": 218, "expansion_along_the_normal_ang": 0.09, "volume_for_each_site_ang3": 16.02}, "perfect_crystal_r2SCAN": {"space_group": "Fm-3m (225)", "unstrained_cell_to_which_the_indices_refer": {"a_ang": 3.995, "b_ang": 3.995, "c_ang": 3.995, "alpha": 90.0, "beta": 90.0, "gamma": 90.0}, "bulk_modulus_at_fixed_shape_and_sites_GPa": 92}, "structures_r2SCAN": {"about": "The atoms are those nearest the guest, in Å from it, with z along the fault's normal.", "cell_ang": [[8.475, -4.893, 0.0], [0.0, 9.786, 0.0], [-0.537, 1.321, 23.177]], "at_a_height_of_-1.19_ang": ["Te 0.000 0.000 0.000", "Al 0.881 -1.168 2.508", "Al -0.572 1.349 2.508", "Al 2.908 -0.013 -0.016", "Al 1.440 2.529 -0.016", "Al 1.447 -2.526 0.006", "Al -1.464 2.519 0.003", "Al -1.500 -2.523 -0.009", "Al -2.937 -0.035 -0.010", "Al 1.450 -0.856 -2.419", "Al -0.019 1.686 -2.419", "Al -1.484 -0.854 -2.425", "Al -1.993 -1.149 2.417", "Al 2.275 1.315 2.398", "Al 2.783 1.609 -2.334", "Al -0.016 -3.241 -2.323", "Al -2.816 1.609 -2.323", "Al -0.542 -3.563 2.384", "Al -3.358 1.314 2.384", "Al 3.683 -1.142 2.391", "Al 0.851 3.764 2.392", "Al -0.557 -0.321 4.742", "Al 4.205 2.430 -0.014", "Al 4.227 -2.462 -0.007", "Al 2.286 -3.592 2.411", "Al -0.021 4.894 -0.007", "Al -1.969 3.779 2.411", "Al 4.246 -0.843 -2.347", "Al 2.835 -3.279 -2.342", "Al -1.423 4.097 -2.343"], "at_the_reference": ["Te 0.000 0.000 0.000", "Al 1.456 2.525 -0.005", "Al 2.916 -0.002 -0.004", "Al 1.455 -2.530 -0.002", "Al -1.463 2.525 -0.004", "Al -1.462 -2.529 -0.002", "Al -2.921 -0.002 -0.002", "Al 1.463 0.844 2.401", "Al -0.004 -1.693 2.400", "Al -1.469 0.842 2.400", "Al 1.462 -0.846 -2.408", "Al -0.002 1.689 -2.408", "Al -1.467 -0.846 -2.408", "Al 2.800 -1.621 2.303", "Al -0.004 3.236 2.303", "Al 2.799 1.616 -2.313", "Al -2.805 -1.620 2.303", "Al -2.806 1.617 -2.312", "Al -0.003 -3.239 -2.312", "Al 4.234 2.444 -0.003", "Al -0.004 4.891 -0.004", "Al 4.234 -2.449 -0.004", "Al 2.845 3.270 2.318", "Al 1.406 -4.103 2.319", "Al -2.850 3.271 2.318", "Al 4.255 -0.832 -2.328", "Al -4.261 0.829 2.318", "Al -1.413 4.100 -2.330", "Al 2.844 -3.274 -2.328", "Al -2.851 -3.274 -2.328"]}, "run_times": ["r²SCAN relaxation of the perfect crystal, in the DFT code (1 atoms): 9 s on 8 vCPUs (AMD EPYC).", "r²SCAN single points of the perfect crystal, in the DFT code (10 atoms): 59 s on 8 vCPUs (AMD EPYC).", "r²SCAN relaxations and single points along a slip, in the DFT code, 2 runs (10 atoms): 62 to 598 s each on 16 vCPUs (AMD EPYC).", "a search of a guest's sites and forms on the learned potential PET-MAD (120 atoms): 37 s on 16 vCPUs (Intel Xeon).", "r²SCAN runs of the wide cell without a guest, in the DFT code, 2 runs (120 atoms): 124 to 200 s each on 16 vCPUs (AMD EPYC, Intel Xeon 6975P-C).", "r²SCAN relaxation and single point of a guest at one site, in the DFT code, 5 runs (120 atoms): 650 to 989 s each on 16 vCPUs (AMD EPYC 9755, Intel Xeon, Intel Xeon 6975P-C).", "PBEsol search for the perfect crystal's volume, in the DFT code (1 atoms): 4 s on 8 vCPUs (AMD EPYC).", "PBEsol single points on r²SCAN's structures, in the DFT code, 3 runs (120 atoms): 370 to 981 s each on 16 vCPUs (Intel Xeon, Intel Xeon 6975P-C).", "RPBE search for the perfect crystal's volume, in the DFT code (1 atoms): 5 s on 8 vCPUs (AMD EPYC).", "RPBE single points on r²SCAN's structures, in the DFT code, 3 runs (120 atoms): 500 to 1,295 s each on 16 vCPUs (Intel Xeon)."]}